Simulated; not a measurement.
{"material": "Pbcm PbO(100) on I4/mmm Ba₂ZrO₄(110)", "family": "junctions of semiconductors and insulators", "design": {"substrate": "Ba2ZrO4", "film": "PbO", "fit": 1}, "method": "One abrupt interface between two stoichiometric slabs in vacuum, at 0 K, with the film strained to the substrate. Indices are on the axes of each space group's standard setting. Each crystal was relaxed beforehand in r²SCAN+rVV10 in VASP. The learned potential PET-MAD ranked its faces and endings, and with D3 chose the arrangement, and but for magnetic metals and some other magnets set the film's thinning and inner displacements and each slab's far face, which DFT holds as they are. r²SCAN+rVV10 in our DFT code (PAW, 480 eV, dipole correction) relaxed up to 6 Å on each side of the interface, and the same atoms of each slab alone, for up to three pairs of endings. The values are those of the pair with the highest work of separation less the cost of its two cuts, which is the potential's less what the bare slabs gain in DFT. Band edges are those of the unstrained bulk crystals in HSE06, plus any spin–orbit shift from r²SCAN in VASP, lined up by the atoms' potentials in each slab's middle, and followed to the interface along any field there.", "check_against_measurements": {"summary": "The valence offsets were compared with published measurements on 103 pairs, whatever face was measured, and the conduction offsets on 40, many of them derived from measured gaps. They were 0.91 and 0.93 eV off (root mean square). Half of the valence offsets were within 0.38 eV, but 19 missed by over 1 eV, and the worst by 3.9 eV. Sorted afterwards, those with a face that is said to be made neutral by a partly filled plane, or with a warning of a field, did no better than predicting no change, and those with a gap of over 6 eV were about 1.2 eV off. The work and the dipole are unchecked. About a fifth of the library was added after this comparison: most of its magnets, ordered alloys and semimetals, every crystal of over 24 atoms, and those with Pr, Nd or a noble gas.", "properties": {"valence offset": {"bar": "missed, with a mean error in a change of 0.92 eV, against a bar of 0.35 and 1.76 for predicting no change", "least_change_taken_as_resolved": "0.95 eV"}, "conduction offset": {"bar": "missed, with a mean error in a change of 0.70 eV, against a bar of 0.35 and 1.42 for predicting no change", "least_change_taken_as_resolved": "0.95 eV"}}}, "known_limit": "Our DFT code often warns that a k-mesh, which is shifted off Γ, lacks the crystal's symmetry. For 107 bulk crystals with that warning, the HSE06 gaps were within 0.1 eV of VASP's. Its effect on the slabs is untested.", "warnings": ["Nothing tests how far the two crystals would react in time, or whether this interface could be grown. Other faces, endings or oxygen contents can give very different values."], "caution": "Some of these results are doubtful; see the notes after them.", "substrate": {"formula": "Ba2ZrO4", "space_group": "I4/mmm", "lattice_lengths_A": [4.182, 4.182, 13.431], "face": "(110)", "cells_in_the_ending": 1, "outer_planes_before_relaxing": "O, Ba₂ZrO₂ at 1.5 Å, O₂ at 3.0 Å (the cut goes through a plane of O₂, and leaves it partly filled, with O)", "on_the_relaxed_bare_face": "each element's outermost atom lies at a depth of 0.0 Å for O, 1.1 Å for Zr and 1.1 Å for Ba", "hse06_gap_eV": 4.61, "r2scan_rvv10_gap_without_spin_orbit_coupling_eV": 3.61, "spin_orbit_coupling_included": true, "bare_ionisation_energy_eV": 6.24, "bare_electron_affinity_eV": 1.63}, "film": {"formula": "PbO", "space_group": "Pbcm", "lattice_lengths_A": [5.915, 5.502, 4.724], "face": "(100)", "cells_in_the_ending": 1, "outer_planes_before_relaxing": "Pb₂, O₂ at 0.6 Å, O₂ at 2.2 Å, Pb₂ at 2.7 Å", "on_the_relaxed_bare_face": "each element's outermost atom lies at a depth of 0.0 Å for Pb and 0.6 Å for O", "note": "The lattice lengths are the unstrained crystal's, and the bare levels the strained film's.", "hse06_gap_eV": 2.9, "r2scan_rvv10_gap_without_spin_orbit_coupling_eV": 2.45, "spin_orbit_coupling_included": true, "bare_ionisation_energy_eV": 5.48, "bare_electron_affinity_eV": 2.58}, "fit": "3 cells of PbO(100) on 2 of Ba₂ZrO₄(110), with [01-1] along [1-1-1], in 79.4 Å² and 194 atoms; the film is strained by +3.6% and −1.7% in the plane and −0.1% along its normal", "values": {"valence_offset_eV": 1.03, "conduction_offset_eV": -0.68, "work_of_separation_J_per_m2": 0.43, "shortest_distance_across_A": 2.75, "interface_dipole_eV": 0.26, "alignment": "straddling (type I), with the lower conduction edge in PbO and the higher valence edge in PbO"}, "standard_errors": {}, "definitions": {"valence_offset_eV": "The film's valence edge less the substrate's.", "conduction_offset_eV": "The film's conduction edge less the substrate's.", "work_of_separation_J_per_m2": "The energy to part the interface into two relaxed slabs, with the film still strained.", "shortest_distance_across_A": "The shortest distance between an atom of the substrate and one of the film.", "interface_dipole_eV": "How far joining raises the film's levels against the substrate's, from where a common vacuum level puts them."}, "search": ["the learned potential PET-MAD, with D3's dispersion, relaxed 32 placings, and has a work of separation of 0.44 J/m² for this one", "Ba₂ZrO₄ ends, before relaxing and in one cell of its face, in O, Ba₂ZrO₂ at 1.5 Å, O₂ at 3.0 Å (the cut goes through a plane of O₂, and leaves it partly filled, with O)", "PbO ends, before relaxing and in one cell of its face, in Pb₂, O₂ at 0.6 Å, O₂ at 2.2 Å, Pb₂ at 2.7 Å"], "other_endings": [], "bonding": "shortest distance across 2.75 Å (Pb–O, the film's atom first); contacts within 1.17 times their covalent radii and 0.7 Å of both atoms' shortest: Pb–Zr 1.3 per nm² at 3.46 Å, Pb–Ba 5.0 per nm² at 3.81–4.21 Å", "structure": {"cell_A": [[2.957, 6.715, 0.0], [-8.871, 6.715, 0.0], [0.0, 0.0, 56.0]], "symbols": "O Ba Ba Zr O O O O Ba Ba Zr O O O O Ba Ba Zr O O O O Ba Ba Zr O O O O Ba Ba Zr O O O O Ba Ba Zr O O O O Ba Ba Zr O O O O Ba Ba Zr O O O O Ba Ba Zr O O O O Ba Ba Zr O O O O Ba Ba Zr O O O O Ba Ba Zr O O O O Ba Ba Zr O O O O Ba Ba Zr O O O Pb Pb O O O O Pb Pb Pb Pb O O O O Pb Pb Pb Pb O O O O Pb Pb Pb Pb O O O O Pb Pb Pb Pb O O O O Pb Pb Pb Pb O O O O Pb Pb Pb Pb O O O O Pb Pb Pb Pb O O O O Pb Pb Pb Pb O O O O Pb Pb Pb Pb O O O O Pb Pb Pb Pb O O O O Pb Pb Pb Pb O O O O Pb Pb", "substrate_atoms": 98, "positions_from_the_learned_potential_A": [[-4.88, 6.72, 6.65], [-0.13, 4.67, 7.72], [-6.04, 8.77, 7.73], [2.68, 6.72, 7.69], [0.18, 2.02, 7.68], [-5.73, 11.41, 7.67], [-7.26, 6.72, 9.07], [-4.28, 6.71, 9.37], [-5.9, 11.46, 10.69], [0.01, 1.98, 10.69], [-5.94, 6.72, 10.64], [-5.91, 8.84, 10.63], [-0.0, 4.59, 10.63], [-4.44, 6.72, 12.15], [-7.39, 6.72, 12.15], [-0.0, 4.73, 13.63], [-5.91, 8.7, 13.63], [-8.87, 6.72, 13.63], [0.0, 2.12, 13.63], [-5.91, 11.31, 13.63], [-7.39, 6.72, 15.11], [-4.44, 6.72, 15.11], [-5.91, 11.45, 16.59], [0.0, 1.98, 16.59], [-5.91, 6.72, 16.59], [-5.91, 8.83, 16.59], [-0.0, 4.6, 16.59], [-4.44, 6.72, 18.06], [-7.39, 6.72, 18.06], [-0.0, 4.73, 19.54], [-5.91, 8.7, 19.54], [0.0, 0.0, 19.54], [0.0, 2.12, 19.54], [-5.91, 11.31, 19.54], [-7.39, 6.72, 21.02], [-4.44, 6.72, 21.02], [-5.9, 11.44, 22.47], [0.01, 1.98, 22.47], [-5.94, 6.7, 22.53], [-5.92, 8.83, 22.55], [-0.0, 4.59, 22.51], [-4.26, 6.7, 23.8], [-7.22, 6.69, 24.14], [-0.12, 4.64, 25.44], [-6.02, 8.78, 25.44], [2.73, 6.71, 25.44], [0.19, 2.03, 25.4], [-5.74, 11.4, 25.45], [-4.79, 6.73, 26.55], [1.03, 6.72, 6.65], [-6.04, 4.67, 7.72], [-0.13, 8.77, 7.73], [-3.23, 6.72, 7.69], [-2.77, 8.74, 7.68], [-2.77, 4.7, 7.67], [-1.35, 6.72, 9.07], [1.64, 6.71, 9.37], [-2.94, 4.74, 10.69], [-2.95, 8.69, 10.69], [-0.03, 6.72, 10.64], [0.0, 8.84, 10.63], [-5.92, 4.59, 10.63], [1.48, 6.72, 12.15], [-1.48, 6.72, 12.15], [-5.91, 4.73, 13.63], [0.0, 8.7, 13.63], [-2.96, 6.72, 13.63], [-2.96, 8.83, 13.63], [-2.96, 4.6, 13.63], [-1.48, 6.72, 15.11], [1.48, 6.72, 15.11], [-2.96, 4.73, 16.59], [-2.96, 8.7, 16.59], [-0.0, 6.72, 16.59], [-0.0, 8.83, 16.59], [-5.91, 4.6, 16.59], [1.48, 6.72, 18.06], [-1.48, 6.72, 18.06], [-5.91, 4.73, 19.54], [-0.0, 8.7, 19.54], [-2.96, 6.72, 19.54], [-2.96, 8.83, 19.54], [-2.96, 4.6, 19.54], [-1.48, 6.72, 21.02], [1.48, 6.72, 21.02], [-2.95, 4.73, 22.47], [-2.95, 8.7, 22.48], [-0.02, 6.71, 22.52], [0.01, 8.83, 22.53], [-5.92, 4.59, 22.5], [1.65, 6.7, 23.8], [-1.31, 6.7, 24.12], [-6.01, 4.65, 25.53], [-0.11, 8.76, 25.44], [-3.17, 6.72, 25.43], [-2.78, 8.75, 25.37], [-2.79, 4.67, 25.4], [1.11, 6.73, 26.56], [-5.68, 13.03, 49.35], [-5.29, 5.14, 49.35], [-6.56, 6.99, 48.79], [-4.21, 10.75, 48.79], [-6.68, 9.64, 47.21], [-6.07, 12.59, 47.21], [-4.8, 10.74, 46.65], [0.73, 5.2, 46.65], [-5.67, 13.0, 43.44], [-5.29, 5.12, 43.44], [-6.57, 7.01, 42.88], [-4.23, 10.75, 42.88], [-6.7, 9.63, 41.28], [-6.08, 12.6, 41.29], [-4.8, 10.72, 40.73], [0.73, 5.16, 40.73], [-5.67, 13.0, 37.53], [-5.29, 5.12, 37.53], [-6.57, 7.01, 36.97], [-4.23, 10.75, 36.97], [-6.7, 9.63, 35.38], [-6.08, 12.6, 35.38], [-4.8, 10.72, 34.82], [0.73, 5.16, 34.82], [-5.73, 13.03, 31.62], [-5.34, 5.08, 31.63], [-6.59, 6.94, 31.11], [-4.27, 10.7, 31.05], [-6.72, 9.61, 29.42], [-6.1, 12.56, 29.45], [-4.85, 10.68, 28.93], [0.69, 5.26, 28.89], [-1.73, 4.08, 49.35], [-7.26, 9.62, 49.35], [0.34, 4.75, 48.79], [-0.27, 1.79, 48.79], [0.22, 7.4, 47.21], [-2.13, 3.64, 47.21], [-0.85, 1.79, 46.65], [-1.24, 9.68, 46.65], [-1.73, 4.05, 43.44], [-7.26, 9.6, 43.44], [0.33, 4.77, 42.88], [-0.29, 1.8, 42.88], [0.2, 7.39, 41.28], [-2.14, 3.65, 41.29], [-0.86, 1.76, 40.73], [-1.24, 9.64, 40.73], [-1.73, 4.05, 37.53], [-7.26, 9.6, 37.53], [0.33, 4.77, 36.97], [-0.29, 1.8, 36.97], [0.2, 7.39, 35.38], [-2.14, 3.65, 35.38], [-0.86, 1.76, 34.82], [-1.24, 9.64, 34.82], [-1.78, 4.09, 31.59], [-7.3, 9.65, 31.59], [0.28, 4.78, 31.08], [-0.3, 1.8, 31.07], [0.2, 7.42, 29.5], [-2.19, 3.65, 29.44], [-0.86, 1.79, 28.9], [-1.28, 9.65, 28.94], [-3.71, 8.56, 49.35], [-0.36, 7.38, 49.35], [-1.63, 9.23, 48.79], [-2.24, 6.27, 48.79], [-4.71, 5.16, 47.21], [-4.1, 8.12, 47.21], [-2.82, 6.26, 46.65], [-6.17, 7.44, 46.65], [-3.7, 8.52, 43.44], [-0.36, 7.36, 43.44], [-1.64, 9.25, 42.88], [-2.26, 6.27, 42.88], [-4.73, 5.15, 41.28], [-4.11, 8.12, 41.29], [-2.83, 6.24, 40.73], [-6.17, 7.4, 40.73], [-3.7, 8.52, 37.53], [-0.36, 7.36, 37.53], [-1.64, 9.25, 36.97], [-2.26, 6.27, 36.97], [-4.73, 5.15, 35.38], [-4.11, 8.12, 35.38], [-2.83, 6.24, 34.82], [-6.17, 7.4, 34.82], [-3.77, 8.49, 31.61], [-0.41, 7.36, 31.62], [-1.7, 9.21, 31.04], [-2.31, 6.28, 31.03], [-4.76, 5.13, 29.47], [-4.19, 8.06, 29.48], [-2.9, 6.25, 28.87], [-6.25, 7.33, 28.93]], "relaxed_positions_A": [[-4.88, 6.72, 6.65], [-0.13, 4.67, 7.72], [-6.04, 8.77, 7.73], [2.68, 6.72, 7.69], [0.18, 2.02, 7.68], [-5.73, 11.41, 7.67], [-7.26, 6.72, 9.07], [-4.28, 6.71, 9.37], [-5.9, 11.46, 10.69], [0.01, 1.98, 10.69], [-5.94, 6.72, 10.64], [-5.91, 8.84, 10.63], [-0.0, 4.59, 10.63], [-4.44, 6.72, 12.15], [-7.39, 6.72, 12.15], [0.0, 4.73, 13.63], [-5.91, 8.7, 13.63], [-8.87, 6.72, 13.63], [0.0, 2.12, 13.63], [-5.91, 11.31, 13.63], [-7.39, 6.72, 15.11], [-4.44, 6.72, 15.11], [-5.91, 11.45, 16.59], [0.0, 1.98, 16.59], [-5.91, 6.72, 16.59], [-5.91, 8.83, 16.59], [0.0, 4.6, 16.59], [-4.44, 6.72, 18.06], [-7.39, 6.72, 18.06], [0.0, 4.73, 19.54], [-5.91, 8.7, 19.54], [0.0, 0.0, 19.54], [0.0, 2.12, 19.54], [-5.91, 11.31, 19.54], [-7.39, 6.72, 21.02], [-4.44, 6.72, 21.02], [-5.89, 11.44, 22.48], [0.02, 1.98, 22.48], [-5.93, 6.7, 22.52], [-5.92, 8.83, 22.54], [0.0, 4.59, 22.51], [-4.28, 6.7, 23.81], [-7.23, 6.69, 24.13], [-0.1, 4.65, 25.41], [-5.99, 8.77, 25.43], [2.75, 6.71, 25.43], [0.18, 2.03, 25.35], [-5.75, 11.39, 25.41], [-4.76, 6.73, 26.57], [1.03, 6.72, 6.65], [-6.04, 4.67, 7.72], [-0.13, 8.77, 7.73], [-3.23, 6.72, 7.69], [-2.77, 8.74, 7.68], [-2.77, 4.7, 7.67], [-1.35, 6.72, 9.07], [1.64, 6.71, 9.37], [-2.94, 4.74, 10.69], [-2.95, 8.69, 10.69], [-0.03, 6.72, 10.64], [0.0, 8.84, 10.63], [-5.92, 4.59, 10.63], [1.48, 6.72, 12.15], [-1.48, 6.72, 12.15], [-5.91, 4.73, 13.63], [0.0, 8.7, 13.63], [-2.96, 6.72, 13.63], [-2.96, 8.83, 13.63], [-2.96, 4.6, 13.63], [-1.48, 6.72, 15.11], [1.48, 6.72, 15.11], [-2.96, 4.73, 16.59], [-2.96, 8.7, 16.59], [0.0, 6.72, 16.59], [0.0, 8.83, 16.59], [-5.91, 4.6, 16.59], [1.48, 6.72, 18.06], [-1.48, 6.72, 18.06], [-5.91, 4.73, 19.54], [0.0, 8.7, 19.54], [-2.96, 6.72, 19.54], [-2.96, 8.83, 19.54], [-2.96, 4.6, 19.54], [-1.48, 6.72, 21.02], [1.48, 6.72, 21.02], [-2.95, 4.73, 22.48], [-2.95, 8.7, 22.49], [-0.02, 6.71, 22.51], [0.0, 8.83, 22.53], [-5.92, 4.59, 22.5], [1.63, 6.7, 23.82], [-1.32, 6.7, 24.12], [-5.99, 4.66, 25.51], [-0.09, 8.75, 25.42], [-3.16, 6.71, 25.43], [-2.79, 8.75, 25.33], [-2.8, 4.66, 25.37], [1.15, 6.73, 26.59], [-5.7, 13.05, 49.33], [-5.31, 5.16, 49.33], [-6.58, 7.0, 48.77], [-4.24, 10.76, 48.77], [-6.7, 9.65, 47.18], [-6.1, 12.61, 47.18], [-4.82, 10.76, 46.62], [0.7, 5.21, 46.62], [-5.7, 13.02, 43.41], [-5.31, 5.13, 43.41], [-6.6, 7.02, 42.85], [-4.26, 10.76, 42.85], [-6.73, 9.64, 41.26], [-6.11, 12.61, 41.26], [-4.83, 10.73, 40.7], [0.7, 5.18, 40.7], [-5.7, 13.02, 37.51], [-5.31, 5.13, 37.51], [-6.6, 7.02, 36.95], [-4.26, 10.76, 36.94], [-6.73, 9.64, 35.35], [-6.11, 12.61, 35.36], [-4.83, 10.73, 34.79], [0.7, 5.18, 34.79], [-5.72, 13.04, 31.62], [-5.34, 5.08, 31.62], [-6.59, 6.93, 31.1], [-4.27, 10.71, 31.03], [-6.72, 9.61, 29.43], [-6.1, 12.57, 29.46], [-4.87, 10.69, 28.92], [0.68, 5.28, 28.87], [-1.76, 4.09, 49.33], [-7.28, 9.63, 49.33], [0.31, 4.76, 48.77], [-0.3, 1.81, 48.77], [0.19, 7.41, 47.18], [-2.16, 3.65, 47.18], [-0.88, 1.8, 46.62], [-1.27, 9.69, 46.62], [-1.76, 4.06, 43.41], [-7.29, 9.61, 43.41], [0.3, 4.78, 42.85], [-0.32, 1.81, 42.85], [0.17, 7.41, 41.26], [-2.17, 3.66, 41.26], [-0.88, 1.78, 40.7], [-1.27, 9.66, 40.7], [-1.76, 4.06, 37.51], [-7.29, 9.61, 37.51], [0.3, 4.78, 36.95], [-0.32, 1.81, 36.94], [0.17, 7.41, 35.35], [-2.17, 3.66, 35.36], [-0.88, 1.78, 34.79], [-1.27, 9.66, 34.79], [-1.79, 4.09, 31.6], [-7.3, 9.66, 31.59], [0.28, 4.79, 31.08], [-0.29, 1.8, 31.06], [0.2, 7.42, 29.5], [-2.19, 3.65, 29.45], [-0.86, 1.8, 28.89], [-1.28, 9.66, 28.93], [-3.73, 8.57, 49.33], [-0.39, 7.39, 49.33], [-1.66, 9.24, 48.77], [-2.27, 6.28, 48.77], [-4.73, 5.17, 47.18], [-4.13, 8.13, 47.18], [-2.85, 6.28, 46.62], [-6.2, 7.45, 46.62], [-3.73, 8.54, 43.41], [-0.39, 7.37, 43.41], [-1.67, 9.26, 42.85], [-2.29, 6.29, 42.85], [-4.76, 5.17, 41.26], [-4.14, 8.14, 41.26], [-2.86, 6.25, 40.7], [-6.2, 7.42, 40.7], [-3.73, 8.54, 37.51], [-0.39, 7.37, 37.51], [-1.67, 9.26, 36.95], [-2.29, 6.29, 36.94], [-4.76, 5.17, 35.35], [-4.14, 8.14, 35.36], [-2.86, 6.25, 34.79], [-6.2, 7.42, 34.79], [-3.77, 8.49, 31.6], [-0.41, 7.35, 31.62], [-1.71, 9.21, 31.02], [-2.31, 6.28, 31.02], [-4.77, 5.14, 29.45], [-4.19, 8.06, 29.47], [-2.91, 6.26, 28.86], [-6.25, 7.34, 28.92]], "largest_force_eV_per_A": 0.031}, "notes_on_the_results": {"warnings": ["Ba₂ZrO₄'s bare levels, and so the dipole, are those of its partly filled plane, and may be far from a real surface's. So may the line-up, where the crystals hardly bond."]}, "run_times": ["structure search with the learned potential PET-MAD and D3 (194 atoms): 593 s on 16 vCPUs (AMD EPYC).", "r²SCAN+rVV10 potentials and edges of a bulk crystal in our DFT code, 2 runs (7 to 8 atoms): 3 to 8 s each on 16 vCPUs (AMD EPYC).", "HSE06 band edges of a bulk crystal in our DFT code, 2 runs (7 to 8 atoms): 5 to 9 s each on 16 vCPUs (AMD EPYC).", "r²SCAN+rVV10 relaxation of a slab in our DFT code, 3 runs (96 to 194 atoms): 50 to 443 s each on 16 vCPUs (AMD EPYC, Intel Xeon).", "r²SCAN+rVV10 single point of a slab in our DFT code, 3 runs (96 to 194 atoms): 36 to 402 s each on 16 vCPUs (AMD EPYC, Intel Xeon)."]}